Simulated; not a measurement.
{"series": "Thermal ALD on ScSi(010) with SiH3N(CH3)2", "what_changes": "the metal's precursor", "about": "These values are gathered from the members' own records, and the series may have further members that aren't given here. A pair of members is compared in the methods that have both. The methods disagree on it if two put it in opposite orders, each by more than any stated margin, and it's otherwise too close to tell if one is within that margin. Signs are counted likewise. A percentage is null where the mean size is within the margin. Agreement between methods doesn't show that they're right.", "quantities": [{"quantity": "the lowest temperature at which the film grows, limited or not, in K", "methods_and_checks": ["Our own mean-field simulations of thermal ALD on one face of the film, every 25 °C from 50 to 650 °C, with rate constants from plane-wave DFT: rev-vdW-DF2's structures and vibrations, and each functional's single points. Doses are 10 Pa of the precursor for 2 s and 100 Pa of each co-reactant for 10 s. optB88-vdW is close kin to rev-vdW-DF2, and RPBE has no dispersion, which can give a molecule a false barrier to landing. The model has only the film's own surface and buries free carbon only where a quantity says so, so it can miss the decomposition that ends a real window. It assumes that by-products never return, so that an uphill cycle can run, that a dose of Si or B limits itself, and that just one layer of a compound film can react in a cycle, and mixes freely. It also assumes that H and a co-reactant's own species don't crowd the precursor's, though in DFT's layers they do. Many windows rest on that, so a note gives rev-vdW-DF2's value with shared crowding where it differs. Each cycle has its own list of steps, whose choice can change a carbon-bearing precursor's growth hundreds of times, and decide whether there is any. A full layer can jam, since a step's products need their whole size in it, which can give a false lack of growth. Growth can be very sensitive to those sizes: making one residue 7% smaller cut one cycle's a hundredfold, and giving fragments that differ only in H their own sizes, in place of one, moved some onsets by over 200 K, in several functionals alike. Growth counts as the film's where it's near its composition, the precursor doesn't go on depositing with its residues, and no one foreign solid stays favoured, with over one atom a nm² of its foreign elements on the face, through all the doses (in unlimited growth, the precursor's) of the last cycle, or of most of the last ones where they swing. One usually is after some dose, so a real film may be impure. Growth doesn't count as self-limited where a longer dose of the precursor, or of a co-reactant with Al or Zn, was found to raise the deposit steeply, to several layers. All four functionals put every checked deposition from a halide, a carbonyl or RuO4 too far uphill, by about half of its enthalpy's mean size, so a lack of growth, or etching, may be false even where they agree. This model missed our pass mark against published processes (70% of each outcome right, and temperatures within 50 K, better than guessing their median and 75% in order). So did an earlier version, whose cases guided its changes. It ran at its own doses, on flat faces, and is fitted to no case, but wasn't built blind to any. Growth counted, self-limited or not, at any temperature that the paper tried, unless one foreign solid stayed favoured. The figures are rev-vdW-DF2's. Its new cases are too few for a pass. Of 6 processes that grew the metal, it grew it in 3, but all of those are just old cases with one more dose. In 6 that grew an oxide or a nitride, it grew no metal, but nothing else either. For 7 precursors, its temperatures of decomposition were a mean 219 K from the published ones (42% of the absolute temperature; +162 K with its sign), or 120 K (23%; +40 K) if their carbon can become graphite, against 85 K for guessing their median. Many of the published ones are only upper bounds, and one is disputed. On the old cases, which are no test of the changes, it grew the metal in 19 of the 24 that did (RPBE in 4, and rev-vdW-DF2 in 2 if every adsorbate crowds every other), and wrongly in 3 of the 11 that didn't. It was off by 78 K (16%; +58 K) in 18 lowest reported temperatures of growth, against 47 K for guessing, and by 267 K (50%; +255 K) in 8 of decomposition, or 126 K (24%; +37 K) with graphite, against 86 K. Temperatures outside 50 to 650 °C count as those ends, and without graphite 9 of the 15 precursors didn't decompose below 650 °C. Most of the processes that grew the metal burn the ligands of Ru, Rh or Ir, and none confirms the model's growth from a chloride, or of a silicide or an aluminide. The model also missed our pass mark on published processes for Co, Cu, Ni, Pt, W and four nitrides, with no silicide or aluminide among them. They were listed beforehand, but the model was then changed after runs on closely related cycles, and a few weren't calculated. In rev-vdW-DF2 it grew the metal in 13 of 15 that did (7 if every adsorbate crowds every other, and 4 in RPBE), though two of those were only a Cu precursor's own decomposition. The count stayed at 13 until more of nitrogen's steps were added, which made it 14, but that came after these results had been seen, so the gain is no test. It grew the metal in just 2 of 12 more that had been set aside as poorer tests. It grew a conducting nitride in 2 of 10 that did, and only from 450 °C. Of 28 that gave an oxide, another nitride or nothing, it wrongly grew the conductor in 11 (4 with that crowding), and nothing in 14. With O₂ or O₃ as the only co-reactant, all 12 processes of Co, Cu, Ni and W really gave oxides, but it gave the metal in 7. It was off by a mean 122 K (23% of the absolute temperature; +89 K with its sign) in 11 lowest reported temperatures of growth, most of all on the nitrides, against 79 K for guessing their median. In 11 temperatures of decomposition, many only bounds and none on Cu or Ni, it was off by 264 K (51%; +264 K), or 135 K (26%; +84 K) with graphite, against 66 K. Those figures count as 650 °C the 2 that didn't grow below that, and the 7 that didn't decompose (1 with graphite)."], "members": [{"member": "Sc(Me-amd)3", "note": "None up to 923 K in rev-vdW-DF2, r²SCAN+rVV10, optB88-vdW and RPBE. The precursor's carbon has no sink in the model's main runs, so any that stays shuts the face, and limits the growth by assumption. A lack of deposition by the precursor alone, or a window's upper end, is therefore no sign that it's stable. In the other limit, if its carbon can also become graphite with no barrier, which may be too easy, the precursor alone first goes on depositing at 475 °C in rev-vdW-DF2. Only bare C atoms and chains become graphite, so any other fragments can jam the face, and delay that by over 100 K."}, {"member": "Sc(Me-amd)Cp2", "note": "None up to 923 K in rev-vdW-DF2, r²SCAN+rVV10, optB88-vdW and RPBE. As the precursor lands, a ligand already lets go of much of its hold on the metal, so its binding includes that, and its first barriers aren't those of the whole molecule. Whether a search finds such a form is partly chance, and can make similar precursors' binding differ by over 2 eV. The precursor's carbon has no sink in the model's main runs, so any that stays shuts the face, and limits the growth by assumption. A lack of deposition by the precursor alone, or a window's upper end, is therefore no sign that it's stable. In the other limit, if its carbon can also become graphite with no barrier, which may be too easy, the precursor alone first goes on depositing at 450 °C in rev-vdW-DF2. Only bare C atoms and chains become graphite, so any other fragments can jam the face, and delay that by over 100 K."}, {"member": "Sc(MeCp)3", "note": "None up to 923 K in rev-vdW-DF2, r²SCAN+rVV10, optB88-vdW and RPBE. Any metal from the precursor by itself grows at this compound face's rates, though it would soon cover the face, so such growth may be false. As the precursor lands, a ligand already lets go of much of its hold on the metal, so its binding includes that, and its first barriers aren't those of the whole molecule. Whether a search finds such a form is partly chance, and can make similar precursors' binding differ by over 2 eV. The precursor's carbon has no sink in the model's main runs, so any that stays shuts the face, and limits the growth by assumption. A lack of deposition by the precursor alone, or a window's upper end, is therefore no sign that it's stable. In the other limit, if its carbon can also become graphite with no barrier, which may be too easy, the precursor alone first goes on depositing at 325 °C in rev-vdW-DF2. Only bare C atoms and chains become graphite, so any other fragments can jam the face, and delay that by over 100 K."}, {"member": "Sc(N(CH3)2)3", "note": "None up to 923 K in rev-vdW-DF2, r²SCAN+rVV10, optB88-vdW and RPBE. The cycles already deposit from 673 K in optB88-vdW (solid C) and 673 K in RPBE (solid C), and only the favouring of that solid keeps this from counting. How much of it would form wasn't calculated. Any metal from the precursor by itself grows at this compound face's rates, though it would soon cover the face, so such growth may be false. The precursor's carbon has no sink in the model's main runs, so any that stays shuts the face, and limits the growth by assumption. A lack of deposition by the precursor alone, or a window's upper end, is therefore no sign that it's stable. In the other limit, if its carbon can also become graphite with no barrier, which may be too easy, the precursor alone first goes on depositing at 425 °C in rev-vdW-DF2. Only bare C atoms and chains become graphite, so any other fragments can jam the face, and delay that by over 100 K."}, {"member": "Sc(acac)3", "note": "None up to 923 K in rev-vdW-DF2, r²SCAN+rVV10, optB88-vdW and RPBE. As the precursor lands, a ligand already lets go of much of its hold on the metal, so its binding includes that, and its first barriers aren't those of the whole molecule. Whether a search finds such a form is partly chance, and can make similar precursors' binding differ by over 2 eV. The precursor's carbon has no sink in the model's main runs, so any that stays shuts the face, and limits the growth by assumption. A lack of deposition by the precursor alone, or a window's upper end, is therefore no sign that it's stable. In the other limit, if its carbon can also become graphite with no barrier, which may be too easy, the precursor alone still stops up to 650 °C in rev-vdW-DF2. Other residues, or fragments that don't reach bare C, can still shut the face, so that is no sign of stability either."}, {"member": "ScBr3", "note": "None up to 923 K in rev-vdW-DF2, r²SCAN+rVV10 and optB88-vdW. In rev-vdW-DF2 ScBr3's dose is over 10,000 times its vapour pressure at 50 to 325 °C, so it would probably just condense there. The model doesn't let it, so any growth there may be false.", "RPBE": 898.0}, {"member": "ScCl3", "note": "None up to 923 K in rev-vdW-DF2, r²SCAN+rVV10, optB88-vdW and RPBE. In rev-vdW-DF2 ScCl3's dose is over 10,000 times its vapour pressure at 50 to 350 °C, so it would probably just condense there. The model doesn't let it, so any growth there may be false."}, {"member": "ScCp2Cl", "note": "None up to 923 K in rev-vdW-DF2, r²SCAN+rVV10, optB88-vdW and RPBE. The precursor's carbon has no sink in the model's main runs, so any that stays shuts the face, and limits the growth by assumption. A lack of deposition by the precursor alone, or a window's upper end, is therefore no sign that it's stable. In the other limit, if its carbon can also become graphite with no barrier, which may be too easy, the precursor alone first goes on depositing at 400 °C in rev-vdW-DF2. Only bare C atoms and chains become graphite, so any other fragments can jam the face, and delay that by over 100 K."}, {"member": "ScCp3", "note": "None up to 923 K in rev-vdW-DF2, r²SCAN+rVV10, optB88-vdW and RPBE. As the precursor lands, a ligand already lets go of much of its hold on the metal, so its binding includes that, and its first barriers aren't those of the whole molecule. Whether a search finds such a form is partly chance, and can make similar precursors' binding differ by over 2 eV. The precursor's carbon has no sink in the model's main runs, so any that stays shuts the face, and limits the growth by assumption. A lack of deposition by the precursor alone, or a window's upper end, is therefore no sign that it's stable. In the other limit, if its carbon can also become graphite with no barrier, which may be too easy, the precursor alone first goes on depositing at 425 °C in rev-vdW-DF2. Only bare C atoms and chains become graphite, so any other fragments can jam the face, and delay that by over 100 K."}, {"member": "ScI3", "note": "None up to 923 K in rev-vdW-DF2, r²SCAN+rVV10 and optB88-vdW. The cycles already deposit from 898 K in rev-vdW-DF2 (solid SiC) and 898 K in optB88-vdW (solid SiC), and only the favouring of that solid keeps this from counting. How much of it would form wasn't calculated. In rev-vdW-DF2 ScI3's dose is over 10,000 times its vapour pressure at 50 to 325 °C, so it would probably just condense there. The model doesn't let it, so any growth there may be false.", "RPBE": 898.0}]}, {"quantity": "the lowest temperature at which the precursor by itself goes on depositing its metal, or a carbide, nitride, oxide or phosphide of it, in K", "methods_and_checks": ["Our own mean-field simulations of thermal ALD on one face of the film, every 25 °C from 50 to 650 °C, with rate constants from plane-wave DFT: rev-vdW-DF2's structures and vibrations, and each functional's single points. Doses are 10 Pa of the precursor for 2 s and 100 Pa of each co-reactant for 10 s. optB88-vdW is close kin to rev-vdW-DF2, and RPBE has no dispersion, which can give a molecule a false barrier to landing. The model has only the film's own surface and buries free carbon only where a quantity says so, so it can miss the decomposition that ends a real window. It assumes that by-products never return, so that an uphill cycle can run, that a dose of Si or B limits itself, and that just one layer of a compound film can react in a cycle, and mixes freely. It also assumes that H and a co-reactant's own species don't crowd the precursor's, though in DFT's layers they do. Many windows rest on that, so a note gives rev-vdW-DF2's value with shared crowding where it differs. Each cycle has its own list of steps, whose choice can change a carbon-bearing precursor's growth hundreds of times, and decide whether there is any. A full layer can jam, since a step's products need their whole size in it, which can give a false lack of growth. Growth can be very sensitive to those sizes: making one residue 7% smaller cut one cycle's a hundredfold, and giving fragments that differ only in H their own sizes, in place of one, moved some onsets by over 200 K, in several functionals alike. Growth counts as the film's where it's near its composition, the precursor doesn't go on depositing with its residues, and no one foreign solid stays favoured, with over one atom a nm² of its foreign elements on the face, through all the doses (in unlimited growth, the precursor's) of the last cycle, or of most of the last ones where they swing. One usually is after some dose, so a real film may be impure. Growth doesn't count as self-limited where a longer dose of the precursor, or of a co-reactant with Al or Zn, was found to raise the deposit steeply, to several layers. All four functionals put every checked deposition from a halide, a carbonyl or RuO4 too far uphill, by about half of its enthalpy's mean size, so a lack of growth, or etching, may be false even where they agree. This model missed our pass mark against published processes (70% of each outcome right, and temperatures within 50 K, better than guessing their median and 75% in order). So did an earlier version, whose cases guided its changes. It ran at its own doses, on flat faces, and is fitted to no case, but wasn't built blind to any. Growth counted, self-limited or not, at any temperature that the paper tried, unless one foreign solid stayed favoured. The figures are rev-vdW-DF2's. Its new cases are too few for a pass. Of 6 processes that grew the metal, it grew it in 3, but all of those are just old cases with one more dose. In 6 that grew an oxide or a nitride, it grew no metal, but nothing else either. For 7 precursors, its temperatures of decomposition were a mean 219 K from the published ones (42% of the absolute temperature; +162 K with its sign), or 120 K (23%; +40 K) if their carbon can become graphite, against 85 K for guessing their median. Many of the published ones are only upper bounds, and one is disputed. On the old cases, which are no test of the changes, it grew the metal in 19 of the 24 that did (RPBE in 4, and rev-vdW-DF2 in 2 if every adsorbate crowds every other), and wrongly in 3 of the 11 that didn't. It was off by 78 K (16%; +58 K) in 18 lowest reported temperatures of growth, against 47 K for guessing, and by 267 K (50%; +255 K) in 8 of decomposition, or 126 K (24%; +37 K) with graphite, against 86 K. Temperatures outside 50 to 650 °C count as those ends, and without graphite 9 of the 15 precursors didn't decompose below 650 °C. Most of the processes that grew the metal burn the ligands of Ru, Rh or Ir, and none confirms the model's growth from a chloride, or of a silicide or an aluminide. The model also missed our pass mark on published processes for Co, Cu, Ni, Pt, W and four nitrides, with no silicide or aluminide among them. They were listed beforehand, but the model was then changed after runs on closely related cycles, and a few weren't calculated. In rev-vdW-DF2 it grew the metal in 13 of 15 that did (7 if every adsorbate crowds every other, and 4 in RPBE), though two of those were only a Cu precursor's own decomposition. The count stayed at 13 until more of nitrogen's steps were added, which made it 14, but that came after these results had been seen, so the gain is no test. It grew the metal in just 2 of 12 more that had been set aside as poorer tests. It grew a conducting nitride in 2 of 10 that did, and only from 450 °C. Of 28 that gave an oxide, another nitride or nothing, it wrongly grew the conductor in 11 (4 with that crowding), and nothing in 14. With O₂ or O₃ as the only co-reactant, all 12 processes of Co, Cu, Ni and W really gave oxides, but it gave the metal in 7. It was off by a mean 122 K (23% of the absolute temperature; +89 K with its sign) in 11 lowest reported temperatures of growth, most of all on the nitrides, against 79 K for guessing their median. In 11 temperatures of decomposition, many only bounds and none on Cu or Ni, it was off by 264 K (51%; +264 K), or 135 K (26%; +84 K) with graphite, against 66 K. Those figures count as 650 °C the 2 that didn't grow below that, and the 7 that didn't decompose (1 with graphite)."], "members": [{"member": "Sc(Me-amd)3", "note": "No temperature can be given in rev-vdW-DF2, r²SCAN+rVV10, optB88-vdW and RPBE. With shared crowding, 748 K. The precursor's carbon has no sink in the model's main runs, so any that stays shuts the face, and limits the growth by assumption. A lack of deposition by the precursor alone, or a window's upper end, is therefore no sign that it's stable. In the other limit, if its carbon can also become graphite with no barrier, which may be too easy, the precursor alone first goes on depositing at 475 °C in rev-vdW-DF2. Only bare C atoms and chains become graphite, so any other fragments can jam the face, and delay that by over 100 K."}, {"member": "Sc(Me-amd)Cp2", "note": "No temperature can be given in rev-vdW-DF2, r²SCAN+rVV10, optB88-vdW and RPBE. As the precursor lands, a ligand already lets go of much of its hold on the metal, so its binding includes that, and its first barriers aren't those of the whole molecule. Whether a search finds such a form is partly chance, and can make similar precursors' binding differ by over 2 eV. The precursor's carbon has no sink in the model's main runs, so any that stays shuts the face, and limits the growth by assumption. A lack of deposition by the precursor alone, or a window's upper end, is therefore no sign that it's stable. In the other limit, if its carbon can also become graphite with no barrier, which may be too easy, the precursor alone first goes on depositing at 450 °C in rev-vdW-DF2. Only bare C atoms and chains become graphite, so any other fragments can jam the face, and delay that by over 100 K."}, {"member": "Sc(MeCp)3", "note": "No temperature can be given in r²SCAN+rVV10 and RPBE. With shared crowding, 623 K. Any metal from the precursor by itself grows at this compound face's rates, though it would soon cover the face, so such growth may be false. As the precursor lands, a ligand already lets go of much of its hold on the metal, so its binding includes that, and its first barriers aren't those of the whole molecule. Whether a search finds such a form is partly chance, and can make similar precursors' binding differ by over 2 eV. The precursor's carbon has no sink in the model's main runs, so any that stays shuts the face, and limits the growth by assumption. A lack of deposition by the precursor alone, or a window's upper end, is therefore no sign that it's stable. In the other limit, if its carbon can also become graphite with no barrier, which may be too easy, the precursor alone first goes on depositing at 325 °C in rev-vdW-DF2. Only bare C atoms and chains become graphite, so any other fragments can jam the face, and delay that by over 100 K.", "rev-vdW-DF2": 923.0, "optB88-vdW": 748.0}, {"member": "Sc(N(CH3)2)3", "note": "With shared crowding, 673 K. Any metal from the precursor by itself grows at this compound face's rates, though it would soon cover the face, so such growth may be false. The precursor's carbon has no sink in the model's main runs, so any that stays shuts the face, and limits the growth by assumption. A lack of deposition by the precursor alone, or a window's upper end, is therefore no sign that it's stable. In the other limit, if its carbon can also become graphite with no barrier, which may be too easy, the precursor alone first goes on depositing at 425 °C in rev-vdW-DF2. Only bare C atoms and chains become graphite, so any other fragments can jam the face, and delay that by over 100 K.", "rev-vdW-DF2": 698.0, "r²SCAN+rVV10": 773.0, "optB88-vdW": 698.0, "RPBE": 698.0}, {"member": "Sc(acac)3", "note": "No temperature can be given in rev-vdW-DF2, r²SCAN+rVV10, optB88-vdW and RPBE. With shared crowding, 898 K. As the precursor lands, a ligand already lets go of much of its hold on the metal, so its binding includes that, and its first barriers aren't those of the whole molecule. Whether a search finds such a form is partly chance, and can make similar precursors' binding differ by over 2 eV. The precursor's carbon has no sink in the model's main runs, so any that stays shuts the face, and limits the growth by assumption. A lack of deposition by the precursor alone, or a window's upper end, is therefore no sign that it's stable. In the other limit, if its carbon can also become graphite with no barrier, which may be too easy, the precursor alone still stops up to 650 °C in rev-vdW-DF2. Other residues, or fragments that don't reach bare C, can still shut the face, so that is no sign of stability either."}, {"member": "ScBr3", "note": "None up to 923 K in rev-vdW-DF2, r²SCAN+rVV10, optB88-vdW and RPBE. In rev-vdW-DF2 ScBr3's dose is over 10,000 times its vapour pressure at 50 to 325 °C, so it would probably just condense there. The model doesn't let it, so any growth there may be false."}, {"member": "ScCl3", "note": "None up to 923 K in rev-vdW-DF2, r²SCAN+rVV10, optB88-vdW and RPBE. In rev-vdW-DF2 ScCl3's dose is over 10,000 times its vapour pressure at 50 to 350 °C, so it would probably just condense there. The model doesn't let it, so any growth there may be false."}, {"member": "ScCp2Cl", "note": "No temperature can be given in rev-vdW-DF2, r²SCAN+rVV10, optB88-vdW and RPBE. The precursor's carbon has no sink in the model's main runs, so any that stays shuts the face, and limits the growth by assumption. A lack of deposition by the precursor alone, or a window's upper end, is therefore no sign that it's stable. In the other limit, if its carbon can also become graphite with no barrier, which may be too easy, the precursor alone first goes on depositing at 400 °C in rev-vdW-DF2. Only bare C atoms and chains become graphite, so any other fragments can jam the face, and delay that by over 100 K."}, {"member": "ScCp3", "note": "No temperature can be given in rev-vdW-DF2, r²SCAN+rVV10, optB88-vdW and RPBE. As the precursor lands, a ligand already lets go of much of its hold on the metal, so its binding includes that, and its first barriers aren't those of the whole molecule. Whether a search finds such a form is partly chance, and can make similar precursors' binding differ by over 2 eV. The precursor's carbon has no sink in the model's main runs, so any that stays shuts the face, and limits the growth by assumption. A lack of deposition by the precursor alone, or a window's upper end, is therefore no sign that it's stable. In the other limit, if its carbon can also become graphite with no barrier, which may be too easy, the precursor alone first goes on depositing at 425 °C in rev-vdW-DF2. Only bare C atoms and chains become graphite, so any other fragments can jam the face, and delay that by over 100 K."}, {"member": "ScI3", "note": "None up to 923 K in rev-vdW-DF2, r²SCAN+rVV10, optB88-vdW and RPBE. In rev-vdW-DF2 ScI3's dose is over 10,000 times its vapour pressure at 50 to 325 °C, so it would probably just condense there. The model doesn't let it, so any growth there may be false."}], "agreement": {"margin": 25.0, "all methods but RPBE": {"on_each_member's_sign": {"agree": 2, "disagree": 0}, "on_each_pair's_order": {"agree": 1, "disagree": 0}}, "all methods": {"on_each_member's_sign": {"agree": 2, "disagree": 0}, "on_each_pair's_order": {"agree": 1, "disagree": 0}}, "optB88-vdW against rev-vdW-DF2": {"on_each_member's_sign": {"agree": 2, "disagree": 0}, "on_each_pair's_order": {"agree": 1, "disagree": 0}, "mean_difference": -87.5, "mean_absolute_difference_as_percent_of_the_mean_size": 10.8, "mean_absolute_difference_in_changes_between_members_as_percent_of_their_mean_size": 77.8}}}, {"quantity": "the lowest temperature at which one dose of the precursor by itself leaves a C atom a nm² in broken ligands, in K", "methods_and_checks": ["Our own mean-field simulations of thermal ALD on one face of the film, every 25 °C from 50 to 650 °C, with rate constants from plane-wave DFT: rev-vdW-DF2's structures and vibrations, and each functional's single points. Doses are 10 Pa of the precursor for 2 s and 100 Pa of each co-reactant for 10 s. optB88-vdW is close kin to rev-vdW-DF2, and RPBE has no dispersion, which can give a molecule a false barrier to landing. The model has only the film's own surface and buries free carbon only where a quantity says so, so it can miss the decomposition that ends a real window. It assumes that by-products never return, so that an uphill cycle can run, that a dose of Si or B limits itself, and that just one layer of a compound film can react in a cycle, and mixes freely. It also assumes that H and a co-reactant's own species don't crowd the precursor's, though in DFT's layers they do. Many windows rest on that, so a note gives rev-vdW-DF2's value with shared crowding where it differs. Each cycle has its own list of steps, whose choice can change a carbon-bearing precursor's growth hundreds of times, and decide whether there is any. A full layer can jam, since a step's products need their whole size in it, which can give a false lack of growth. Growth can be very sensitive to those sizes: making one residue 7% smaller cut one cycle's a hundredfold, and giving fragments that differ only in H their own sizes, in place of one, moved some onsets by over 200 K, in several functionals alike. Growth counts as the film's where it's near its composition, the precursor doesn't go on depositing with its residues, and no one foreign solid stays favoured, with over one atom a nm² of its foreign elements on the face, through all the doses (in unlimited growth, the precursor's) of the last cycle, or of most of the last ones where they swing. One usually is after some dose, so a real film may be impure. Growth doesn't count as self-limited where a longer dose of the precursor, or of a co-reactant with Al or Zn, was found to raise the deposit steeply, to several layers. All four functionals put every checked deposition from a halide, a carbonyl or RuO4 too far uphill, by about half of its enthalpy's mean size, so a lack of growth, or etching, may be false even where they agree. This model missed our pass mark against published processes (70% of each outcome right, and temperatures within 50 K, better than guessing their median and 75% in order). So did an earlier version, whose cases guided its changes. It ran at its own doses, on flat faces, and is fitted to no case, but wasn't built blind to any. Growth counted, self-limited or not, at any temperature that the paper tried, unless one foreign solid stayed favoured. The figures are rev-vdW-DF2's. Its new cases are too few for a pass. Of 6 processes that grew the metal, it grew it in 3, but all of those are just old cases with one more dose. In 6 that grew an oxide or a nitride, it grew no metal, but nothing else either. For 7 precursors, its temperatures of decomposition were a mean 219 K from the published ones (42% of the absolute temperature; +162 K with its sign), or 120 K (23%; +40 K) if their carbon can become graphite, against 85 K for guessing their median. Many of the published ones are only upper bounds, and one is disputed. On the old cases, which are no test of the changes, it grew the metal in 19 of the 24 that did (RPBE in 4, and rev-vdW-DF2 in 2 if every adsorbate crowds every other), and wrongly in 3 of the 11 that didn't. It was off by 78 K (16%; +58 K) in 18 lowest reported temperatures of growth, against 47 K for guessing, and by 267 K (50%; +255 K) in 8 of decomposition, or 126 K (24%; +37 K) with graphite, against 86 K. Temperatures outside 50 to 650 °C count as those ends, and without graphite 9 of the 15 precursors didn't decompose below 650 °C. Most of the processes that grew the metal burn the ligands of Ru, Rh or Ir, and none confirms the model's growth from a chloride, or of a silicide or an aluminide. The model also missed our pass mark on published processes for Co, Cu, Ni, Pt, W and four nitrides, with no silicide or aluminide among them. They were listed beforehand, but the model was then changed after runs on closely related cycles, and a few weren't calculated. In rev-vdW-DF2 it grew the metal in 13 of 15 that did (7 if every adsorbate crowds every other, and 4 in RPBE), though two of those were only a Cu precursor's own decomposition. The count stayed at 13 until more of nitrogen's steps were added, which made it 14, but that came after these results had been seen, so the gain is no test. It grew the metal in just 2 of 12 more that had been set aside as poorer tests. It grew a conducting nitride in 2 of 10 that did, and only from 450 °C. Of 28 that gave an oxide, another nitride or nothing, it wrongly grew the conductor in 11 (4 with that crowding), and nothing in 14. With O₂ or O₃ as the only co-reactant, all 12 processes of Co, Cu, Ni and W really gave oxides, but it gave the metal in 7. It was off by a mean 122 K (23% of the absolute temperature; +89 K with its sign) in 11 lowest reported temperatures of growth, most of all on the nitrides, against 79 K for guessing their median. In 11 temperatures of decomposition, many only bounds and none on Cu or Ni, it was off by 264 K (51%; +264 K), or 135 K (26%; +84 K) with graphite, against 66 K. Those figures count as 650 °C the 2 that didn't grow below that, and the 7 that didn't decompose (1 with graphite)."], "members": [{"member": "Sc(Me-amd)3", "note": "None up to 923 K in RPBE. Perhaps lower in rev-vdW-DF2, r²SCAN+rVV10 and optB88-vdW. With shared crowding, 473 K. The precursor's carbon has no sink in the model's main runs, so any that stays shuts the face, and limits the growth by assumption. A lack of deposition by the precursor alone, or a window's upper end, is therefore no sign that it's stable. In the other limit, if its carbon can also become graphite with no barrier, which may be too easy, the precursor alone first goes on depositing at 475 °C in rev-vdW-DF2. Only bare C atoms and chains become graphite, so any other fragments can jam the face, and delay that by over 100 K.", "rev-vdW-DF2": 323.0, "r²SCAN+rVV10": 323.0, "optB88-vdW": 323.0}, {"member": "Sc(Me-amd)Cp2", "note": "None up to 923 K in RPBE. With shared crowding, 548 K. As the precursor lands, a ligand already lets go of much of its hold on the metal, so its binding includes that, and its first barriers aren't those of the whole molecule. Whether a search finds such a form is partly chance, and can make similar precursors' binding differ by over 2 eV. The precursor's carbon has no sink in the model's main runs, so any that stays shuts the face, and limits the growth by assumption. A lack of deposition by the precursor alone, or a window's upper end, is therefore no sign that it's stable. In the other limit, if its carbon can also become graphite with no barrier, which may be too easy, the precursor alone first goes on depositing at 450 °C in rev-vdW-DF2. Only bare C atoms and chains become graphite, so any other fragments can jam the face, and delay that by over 100 K.", "rev-vdW-DF2": 523.0, "r²SCAN+rVV10": 548.0, "optB88-vdW": 523.0}, {"member": "Sc(MeCp)3", "note": "None up to 923 K in RPBE. Perhaps lower in rev-vdW-DF2, r²SCAN+rVV10 and optB88-vdW. With shared crowding, 373 K. Any metal from the precursor by itself grows at this compound face's rates, though it would soon cover the face, so such growth may be false. As the precursor lands, a ligand already lets go of much of its hold on the metal, so its binding includes that, and its first barriers aren't those of the whole molecule. Whether a search finds such a form is partly chance, and can make similar precursors' binding differ by over 2 eV. The precursor's carbon has no sink in the model's main runs, so any that stays shuts the face, and limits the growth by assumption. A lack of deposition by the precursor alone, or a window's upper end, is therefore no sign that it's stable. In the other limit, if its carbon can also become graphite with no barrier, which may be too easy, the precursor alone first goes on depositing at 325 °C in rev-vdW-DF2. Only bare C atoms and chains become graphite, so any other fragments can jam the face, and delay that by over 100 K.", "rev-vdW-DF2": 323.0, "r²SCAN+rVV10": 323.0, "optB88-vdW": 323.0}, {"member": "Sc(N(CH3)2)3", "note": "Perhaps lower in rev-vdW-DF2, r²SCAN+rVV10, optB88-vdW and RPBE. Any metal from the precursor by itself grows at this compound face's rates, though it would soon cover the face, so such growth may be false. The precursor's carbon has no sink in the model's main runs, so any that stays shuts the face, and limits the growth by assumption. A lack of deposition by the precursor alone, or a window's upper end, is therefore no sign that it's stable. In the other limit, if its carbon can also become graphite with no barrier, which may be too easy, the precursor alone first goes on depositing at 425 °C in rev-vdW-DF2. Only bare C atoms and chains become graphite, so any other fragments can jam the face, and delay that by over 100 K.", "rev-vdW-DF2": 323.0, "r²SCAN+rVV10": 323.0, "optB88-vdW": 323.0, "RPBE": 323.0}, {"member": "Sc(acac)3", "note": "Perhaps lower in rev-vdW-DF2, r²SCAN+rVV10, optB88-vdW and RPBE. As the precursor lands, a ligand already lets go of much of its hold on the metal, so its binding includes that, and its first barriers aren't those of the whole molecule. Whether a search finds such a form is partly chance, and can make similar precursors' binding differ by over 2 eV. The precursor's carbon has no sink in the model's main runs, so any that stays shuts the face, and limits the growth by assumption. A lack of deposition by the precursor alone, or a window's upper end, is therefore no sign that it's stable. In the other limit, if its carbon can also become graphite with no barrier, which may be too easy, the precursor alone still stops up to 650 °C in rev-vdW-DF2. Other residues, or fragments that don't reach bare C, can still shut the face, so that is no sign of stability either.", "rev-vdW-DF2": 323.0, "r²SCAN+rVV10": 323.0, "optB88-vdW": 323.0, "RPBE": 323.0}, {"member": "ScCp2Cl", "note": "Perhaps lower in rev-vdW-DF2, r²SCAN+rVV10, optB88-vdW and RPBE. The precursor's carbon has no sink in the model's main runs, so any that stays shuts the face, and limits the growth by assumption. A lack of deposition by the precursor alone, or a window's upper end, is therefore no sign that it's stable. In the other limit, if its carbon can also become graphite with no barrier, which may be too easy, the precursor alone first goes on depositing at 400 °C in rev-vdW-DF2. Only bare C atoms and chains become graphite, so any other fragments can jam the face, and delay that by over 100 K.", "rev-vdW-DF2": 323.0, "r²SCAN+rVV10": 323.0, "optB88-vdW": 323.0, "RPBE": 323.0}, {"member": "ScCp3", "note": "Perhaps lower in rev-vdW-DF2, r²SCAN+rVV10, optB88-vdW and RPBE. As the precursor lands, a ligand already lets go of much of its hold on the metal, so its binding includes that, and its first barriers aren't those of the whole molecule. Whether a search finds such a form is partly chance, and can make similar precursors' binding differ by over 2 eV. The precursor's carbon has no sink in the model's main runs, so any that stays shuts the face, and limits the growth by assumption. A lack of deposition by the precursor alone, or a window's upper end, is therefore no sign that it's stable. In the other limit, if its carbon can also become graphite with no barrier, which may be too easy, the precursor alone first goes on depositing at 425 °C in rev-vdW-DF2. Only bare C atoms and chains become graphite, so any other fragments can jam the face, and delay that by over 100 K.", "rev-vdW-DF2": 323.0, "r²SCAN+rVV10": 323.0, "optB88-vdW": 323.0, "RPBE": 323.0}], "agreement": {"margin": 25.0, "all methods but RPBE": {"on_each_member's_sign": {"agree": 7, "disagree": 0}, "on_each_pair's_order": {"agree": 6, "disagree": 0, "too_close_to_tell": 15}}, "all methods": {"on_each_member's_sign": {"agree": 7, "disagree": 0}, "on_each_pair's_order": {"agree": 6, "disagree": 0, "too_close_to_tell": 15}}, "r²SCAN+rVV10 against rev-vdW-DF2": {"on_each_member's_sign": {"agree": 7, "disagree": 0}, "on_each_pair's_order": {"agree": 6, "disagree": 0, "too_close_to_tell": 15}, "mean_difference": 3.57, "mean_absolute_difference_as_percent_of_the_mean_size": 1.0, "mean_absolute_difference_in_changes_between_members_as_percent_of_their_mean_size": 12.5}, "optB88-vdW against rev-vdW-DF2": {"on_each_member's_sign": {"agree": 7, "disagree": 0}, "on_each_pair's_order": {"agree": 6, "disagree": 0, "too_close_to_tell": 15}, "mean_difference": 0.0, "mean_absolute_difference_as_percent_of_the_mean_size": 0.0, "mean_absolute_difference_in_changes_between_members_as_percent_of_their_mean_size": 0.0}, "RPBE against rev-vdW-DF2": {"on_each_member's_sign": {"agree": 4, "disagree": 0}, "on_each_pair's_order": {"agree": 0, "disagree": 0, "too_close_to_tell": 6}, "mean_difference": 0.0, "mean_absolute_difference_as_percent_of_the_mean_size": 0.0, "mean_absolute_difference_in_changes_between_members_as_percent_of_their_mean_size": null}}}, {"quantity": "the lowest temperature at which the precursor by itself goes on depositing if its carbon can also become graphite with no barrier, in K", "methods_and_checks": ["Our own mean-field simulations of thermal ALD on one face of the film, every 25 °C from 50 to 650 °C, with rate constants from plane-wave DFT: rev-vdW-DF2's structures and vibrations, and each functional's single points. Doses are 10 Pa of the precursor for 2 s and 100 Pa of each co-reactant for 10 s. optB88-vdW is close kin to rev-vdW-DF2, and RPBE has no dispersion, which can give a molecule a false barrier to landing. The model has only the film's own surface and buries free carbon only where a quantity says so, so it can miss the decomposition that ends a real window. It assumes that by-products never return, so that an uphill cycle can run, that a dose of Si or B limits itself, and that just one layer of a compound film can react in a cycle, and mixes freely. It also assumes that H and a co-reactant's own species don't crowd the precursor's, though in DFT's layers they do. Many windows rest on that, so a note gives rev-vdW-DF2's value with shared crowding where it differs. Each cycle has its own list of steps, whose choice can change a carbon-bearing precursor's growth hundreds of times, and decide whether there is any. A full layer can jam, since a step's products need their whole size in it, which can give a false lack of growth. Growth can be very sensitive to those sizes: making one residue 7% smaller cut one cycle's a hundredfold, and giving fragments that differ only in H their own sizes, in place of one, moved some onsets by over 200 K, in several functionals alike. Growth counts as the film's where it's near its composition, the precursor doesn't go on depositing with its residues, and no one foreign solid stays favoured, with over one atom a nm² of its foreign elements on the face, through all the doses (in unlimited growth, the precursor's) of the last cycle, or of most of the last ones where they swing. One usually is after some dose, so a real film may be impure. Growth doesn't count as self-limited where a longer dose of the precursor, or of a co-reactant with Al or Zn, was found to raise the deposit steeply, to several layers. All four functionals put every checked deposition from a halide, a carbonyl or RuO4 too far uphill, by about half of its enthalpy's mean size, so a lack of growth, or etching, may be false even where they agree. This model missed our pass mark against published processes (70% of each outcome right, and temperatures within 50 K, better than guessing their median and 75% in order). So did an earlier version, whose cases guided its changes. It ran at its own doses, on flat faces, and is fitted to no case, but wasn't built blind to any. Growth counted, self-limited or not, at any temperature that the paper tried, unless one foreign solid stayed favoured. The figures are rev-vdW-DF2's. Its new cases are too few for a pass. Of 6 processes that grew the metal, it grew it in 3, but all of those are just old cases with one more dose. In 6 that grew an oxide or a nitride, it grew no metal, but nothing else either. For 7 precursors, its temperatures of decomposition were a mean 219 K from the published ones (42% of the absolute temperature; +162 K with its sign), or 120 K (23%; +40 K) if their carbon can become graphite, against 85 K for guessing their median. Many of the published ones are only upper bounds, and one is disputed. On the old cases, which are no test of the changes, it grew the metal in 19 of the 24 that did (RPBE in 4, and rev-vdW-DF2 in 2 if every adsorbate crowds every other), and wrongly in 3 of the 11 that didn't. It was off by 78 K (16%; +58 K) in 18 lowest reported temperatures of growth, against 47 K for guessing, and by 267 K (50%; +255 K) in 8 of decomposition, or 126 K (24%; +37 K) with graphite, against 86 K. Temperatures outside 50 to 650 °C count as those ends, and without graphite 9 of the 15 precursors didn't decompose below 650 °C. Most of the processes that grew the metal burn the ligands of Ru, Rh or Ir, and none confirms the model's growth from a chloride, or of a silicide or an aluminide. The model also missed our pass mark on published processes for Co, Cu, Ni, Pt, W and four nitrides, with no silicide or aluminide among them. They were listed beforehand, but the model was then changed after runs on closely related cycles, and a few weren't calculated. In rev-vdW-DF2 it grew the metal in 13 of 15 that did (7 if every adsorbate crowds every other, and 4 in RPBE), though two of those were only a Cu precursor's own decomposition. The count stayed at 13 until more of nitrogen's steps were added, which made it 14, but that came after these results had been seen, so the gain is no test. It grew the metal in just 2 of 12 more that had been set aside as poorer tests. It grew a conducting nitride in 2 of 10 that did, and only from 450 °C. Of 28 that gave an oxide, another nitride or nothing, it wrongly grew the conductor in 11 (4 with that crowding), and nothing in 14. With O₂ or O₃ as the only co-reactant, all 12 processes of Co, Cu, Ni and W really gave oxides, but it gave the metal in 7. It was off by a mean 122 K (23% of the absolute temperature; +89 K with its sign) in 11 lowest reported temperatures of growth, most of all on the nitrides, against 79 K for guessing their median. In 11 temperatures of decomposition, many only bounds and none on Cu or Ni, it was off by 264 K (51%; +264 K), or 135 K (26%; +84 K) with graphite, against 66 K. Those figures count as 650 °C the 2 that didn't grow below that, and the 7 that didn't decompose (1 with graphite)."], "members": [{"member": "Sc(Me-amd)3", "note": "No temperature can be given in RPBE. With shared crowding, 773 K. The precursor's carbon has no sink in the model's main runs, so any that stays shuts the face, and limits the growth by assumption. A lack of deposition by the precursor alone, or a window's upper end, is therefore no sign that it's stable. In the other limit, if its carbon can also become graphite with no barrier, which may be too easy, the precursor alone first goes on depositing at 475 °C in rev-vdW-DF2. Only bare C atoms and chains become graphite, so any other fragments can jam the face, and delay that by over 100 K.", "rev-vdW-DF2": 748.0, "r²SCAN+rVV10": 823.0, "optB88-vdW": 773.0}, {"member": "Sc(Me-amd)Cp2", "note": "No temperature can be given in RPBE. As the precursor lands, a ligand already lets go of much of its hold on the metal, so its binding includes that, and its first barriers aren't those of the whole molecule. Whether a search finds such a form is partly chance, and can make similar precursors' binding differ by over 2 eV. The precursor's carbon has no sink in the model's main runs, so any that stays shuts the face, and limits the growth by assumption. A lack of deposition by the precursor alone, or a window's upper end, is therefore no sign that it's stable. In the other limit, if its carbon can also become graphite with no barrier, which may be too easy, the precursor alone first goes on depositing at 450 °C in rev-vdW-DF2. Only bare C atoms and chains become graphite, so any other fragments can jam the face, and delay that by over 100 K.", "rev-vdW-DF2": 723.0, "r²SCAN+rVV10": 798.0, "optB88-vdW": 773.0}, {"member": "Sc(MeCp)3", "note": "No temperature can be given in RPBE. With shared crowding, 623 K. Any metal from the precursor by itself grows at this compound face's rates, though it would soon cover the face, so such growth may be false. As the precursor lands, a ligand already lets go of much of its hold on the metal, so its binding includes that, and its first barriers aren't those of the whole molecule. Whether a search finds such a form is partly chance, and can make similar precursors' binding differ by over 2 eV. The precursor's carbon has no sink in the model's main runs, so any that stays shuts the face, and limits the growth by assumption. A lack of deposition by the precursor alone, or a window's upper end, is therefore no sign that it's stable. In the other limit, if its carbon can also become graphite with no barrier, which may be too easy, the precursor alone first goes on depositing at 325 °C in rev-vdW-DF2. Only bare C atoms and chains become graphite, so any other fragments can jam the face, and delay that by over 100 K.", "rev-vdW-DF2": 598.0, "r²SCAN+rVV10": 623.0, "optB88-vdW": 573.0}, {"member": "Sc(N(CH3)2)3", "note": "With shared crowding, 673 K. Any metal from the precursor by itself grows at this compound face's rates, though it would soon cover the face, so such growth may be false. The precursor's carbon has no sink in the model's main runs, so any that stays shuts the face, and limits the growth by assumption. A lack of deposition by the precursor alone, or a window's upper end, is therefore no sign that it's stable. In the other limit, if its carbon can also become graphite with no barrier, which may be too easy, the precursor alone first goes on depositing at 425 °C in rev-vdW-DF2. Only bare C atoms and chains become graphite, so any other fragments can jam the face, and delay that by over 100 K.", "rev-vdW-DF2": 698.0, "r²SCAN+rVV10": 748.0, "optB88-vdW": 673.0, "RPBE": 698.0}, {"member": "Sc(acac)3", "note": "No temperature can be given in rev-vdW-DF2, r²SCAN+rVV10 and optB88-vdW. As the precursor lands, a ligand already lets go of much of its hold on the metal, so its binding includes that, and its first barriers aren't those of the whole molecule. Whether a search finds such a form is partly chance, and can make similar precursors' binding differ by over 2 eV. The precursor's carbon has no sink in the model's main runs, so any that stays shuts the face, and limits the growth by assumption. A lack of deposition by the precursor alone, or a window's upper end, is therefore no sign that it's stable. In the other limit, if its carbon can also become graphite with no barrier, which may be too easy, the precursor alone still stops up to 650 °C in rev-vdW-DF2. Other residues, or fragments that don't reach bare C, can still shut the face, so that is no sign of stability either.", "RPBE": 898.0}, {"member": "ScCp2Cl", "note": "With shared crowding, 748 K. The precursor's carbon has no sink in the model's main runs, so any that stays shuts the face, and limits the growth by assumption. A lack of deposition by the precursor alone, or a window's upper end, is therefore no sign that it's stable. In the other limit, if its carbon can also become graphite with no barrier, which may be too easy, the precursor alone first goes on depositing at 400 °C in rev-vdW-DF2. Only bare C atoms and chains become graphite, so any other fragments can jam the face, and delay that by over 100 K.", "rev-vdW-DF2": 673.0, "r²SCAN+rVV10": 748.0, "optB88-vdW": 698.0, "RPBE": 773.0}, {"member": "ScCp3", "note": "As the precursor lands, a ligand already lets go of much of its hold on the metal, so its binding includes that, and its first barriers aren't those of the whole molecule. Whether a search finds such a form is partly chance, and can make similar precursors' binding differ by over 2 eV. The precursor's carbon has no sink in the model's main runs, so any that stays shuts the face, and limits the growth by assumption. A lack of deposition by the precursor alone, or a window's upper end, is therefore no sign that it's stable. In the other limit, if its carbon can also become graphite with no barrier, which may be too easy, the precursor alone first goes on depositing at 425 °C in rev-vdW-DF2. Only bare C atoms and chains become graphite, so any other fragments can jam the face, and delay that by over 100 K.", "rev-vdW-DF2": 698.0, "r²SCAN+rVV10": 748.0, "optB88-vdW": 673.0, "RPBE": 698.0}], "agreement": {"margin": 25.0, "all methods but RPBE": {"on_each_member's_sign": {"agree": 6, "disagree": 0}, "on_each_pair's_order": {"agree": 9, "disagree": 0, "too_close_to_tell": 6}}, "all methods": {"on_each_member's_sign": {"agree": 6, "disagree": 0}, "on_each_pair's_order": {"agree": 9, "disagree": 0, "too_close_to_tell": 6}}, "r²SCAN+rVV10 against rev-vdW-DF2": {"on_each_member's_sign": {"agree": 6, "disagree": 0}, "on_each_pair's_order": {"agree": 9, "disagree": 0, "too_close_to_tell": 6}, "mean_difference": 58.3, "mean_absolute_difference_as_percent_of_the_mean_size": 8.5, "mean_absolute_difference_in_changes_between_members_as_percent_of_their_mean_size": 38.9}, "optB88-vdW against rev-vdW-DF2": {"on_each_member's_sign": {"agree": 6, "disagree": 0}, "on_each_pair's_order": {"agree": 9, "disagree": 0, "too_close_to_tell": 6}, "mean_difference": 4.17, "mean_absolute_difference_as_percent_of_the_mean_size": 4.2, "mean_absolute_difference_in_changes_between_members_as_percent_of_their_mean_size": 63.9}, "RPBE against rev-vdW-DF2": {"on_each_member's_sign": {"agree": 3, "disagree": 0}, "on_each_pair's_order": {"agree": 0, "disagree": 0, "too_close_to_tell": 3}, "mean_difference": 33.3, "mean_absolute_difference_as_percent_of_the_mean_size": 4.8, "mean_absolute_difference_in_changes_between_members_as_percent_of_their_mean_size": null}}}, {"quantity": "the width of the film's window of self-limited growth up to 400 °C, in K (25 for each temperature in it)", "methods_and_checks": ["Our own mean-field simulations of thermal ALD on one face of the film, every 25 °C from 50 to 650 °C, with rate constants from plane-wave DFT: rev-vdW-DF2's structures and vibrations, and each functional's single points. Doses are 10 Pa of the precursor for 2 s and 100 Pa of each co-reactant for 10 s. optB88-vdW is close kin to rev-vdW-DF2, and RPBE has no dispersion, which can give a molecule a false barrier to landing. The model has only the film's own surface and buries free carbon only where a quantity says so, so it can miss the decomposition that ends a real window. It assumes that by-products never return, so that an uphill cycle can run, that a dose of Si or B limits itself, and that just one layer of a compound film can react in a cycle, and mixes freely. It also assumes that H and a co-reactant's own species don't crowd the precursor's, though in DFT's layers they do. Many windows rest on that, so a note gives rev-vdW-DF2's value with shared crowding where it differs. Each cycle has its own list of steps, whose choice can change a carbon-bearing precursor's growth hundreds of times, and decide whether there is any. A full layer can jam, since a step's products need their whole size in it, which can give a false lack of growth. Growth can be very sensitive to those sizes: making one residue 7% smaller cut one cycle's a hundredfold, and giving fragments that differ only in H their own sizes, in place of one, moved some onsets by over 200 K, in several functionals alike. Growth counts as the film's where it's near its composition, the precursor doesn't go on depositing with its residues, and no one foreign solid stays favoured, with over one atom a nm² of its foreign elements on the face, through all the doses (in unlimited growth, the precursor's) of the last cycle, or of most of the last ones where they swing. One usually is after some dose, so a real film may be impure. Growth doesn't count as self-limited where a longer dose of the precursor, or of a co-reactant with Al or Zn, was found to raise the deposit steeply, to several layers. All four functionals put every checked deposition from a halide, a carbonyl or RuO4 too far uphill, by about half of its enthalpy's mean size, so a lack of growth, or etching, may be false even where they agree. This model missed our pass mark against published processes (70% of each outcome right, and temperatures within 50 K, better than guessing their median and 75% in order). So did an earlier version, whose cases guided its changes. It ran at its own doses, on flat faces, and is fitted to no case, but wasn't built blind to any. Growth counted, self-limited or not, at any temperature that the paper tried, unless one foreign solid stayed favoured. The figures are rev-vdW-DF2's. Its new cases are too few for a pass. Of 6 processes that grew the metal, it grew it in 3, but all of those are just old cases with one more dose. In 6 that grew an oxide or a nitride, it grew no metal, but nothing else either. For 7 precursors, its temperatures of decomposition were a mean 219 K from the published ones (42% of the absolute temperature; +162 K with its sign), or 120 K (23%; +40 K) if their carbon can become graphite, against 85 K for guessing their median. Many of the published ones are only upper bounds, and one is disputed. On the old cases, which are no test of the changes, it grew the metal in 19 of the 24 that did (RPBE in 4, and rev-vdW-DF2 in 2 if every adsorbate crowds every other), and wrongly in 3 of the 11 that didn't. It was off by 78 K (16%; +58 K) in 18 lowest reported temperatures of growth, against 47 K for guessing, and by 267 K (50%; +255 K) in 8 of decomposition, or 126 K (24%; +37 K) with graphite, against 86 K. Temperatures outside 50 to 650 °C count as those ends, and without graphite 9 of the 15 precursors didn't decompose below 650 °C. Most of the processes that grew the metal burn the ligands of Ru, Rh or Ir, and none confirms the model's growth from a chloride, or of a silicide or an aluminide. The model also missed our pass mark on published processes for Co, Cu, Ni, Pt, W and four nitrides, with no silicide or aluminide among them. They were listed beforehand, but the model was then changed after runs on closely related cycles, and a few weren't calculated. In rev-vdW-DF2 it grew the metal in 13 of 15 that did (7 if every adsorbate crowds every other, and 4 in RPBE), though two of those were only a Cu precursor's own decomposition. The count stayed at 13 until more of nitrogen's steps were added, which made it 14, but that came after these results had been seen, so the gain is no test. It grew the metal in just 2 of 12 more that had been set aside as poorer tests. It grew a conducting nitride in 2 of 10 that did, and only from 450 °C. Of 28 that gave an oxide, another nitride or nothing, it wrongly grew the conductor in 11 (4 with that crowding), and nothing in 14. With O₂ or O₃ as the only co-reactant, all 12 processes of Co, Cu, Ni and W really gave oxides, but it gave the metal in 7. It was off by a mean 122 K (23% of the absolute temperature; +89 K with its sign) in 11 lowest reported temperatures of growth, most of all on the nitrides, against 79 K for guessing their median. In 11 temperatures of decomposition, many only bounds and none on Cu or Ni, it was off by 264 K (51%; +264 K), or 135 K (26%; +84 K) with graphite, against 66 K. Those figures count as 650 °C the 2 that didn't grow below that, and the 7 that didn't decompose (1 with graphite)."], "members": [{"member": "Sc(Me-amd)3", "note": "The precursor's carbon has no sink in the model's main runs, so any that stays shuts the face, and limits the growth by assumption. A lack of deposition by the precursor alone, or a window's upper end, is therefore no sign that it's stable. In the other limit, if its carbon can also become graphite with no barrier, which may be too easy, the precursor alone first goes on depositing at 475 °C in rev-vdW-DF2. Only bare C atoms and chains become graphite, so any other fragments can jam the face, and delay that by over 100 K.", "rev-vdW-DF2": 0.0, "r²SCAN+rVV10": 0.0, "optB88-vdW": 0.0, "RPBE": 0.0}, {"member": "Sc(Me-amd)Cp2", "note": "As the precursor lands, a ligand already lets go of much of its hold on the metal, so its binding includes that, and its first barriers aren't those of the whole molecule. Whether a search finds such a form is partly chance, and can make similar precursors' binding differ by over 2 eV. The precursor's carbon has no sink in the model's main runs, so any that stays shuts the face, and limits the growth by assumption. A lack of deposition by the precursor alone, or a window's upper end, is therefore no sign that it's stable. In the other limit, if its carbon can also become graphite with no barrier, which may be too easy, the precursor alone first goes on depositing at 450 °C in rev-vdW-DF2. Only bare C atoms and chains become graphite, so any other fragments can jam the face, and delay that by over 100 K.", "rev-vdW-DF2": 0.0, "r²SCAN+rVV10": 0.0, "optB88-vdW": 0.0, "RPBE": 0.0}, {"member": "Sc(MeCp)3", "note": "Any metal from the precursor by itself grows at this compound face's rates, though it would soon cover the face, so such growth may be false. As the precursor lands, a ligand already lets go of much of its hold on the metal, so its binding includes that, and its first barriers aren't those of the whole molecule. Whether a search finds such a form is partly chance, and can make similar precursors' binding differ by over 2 eV. The precursor's carbon has no sink in the model's main runs, so any that stays shuts the face, and limits the growth by assumption. A lack of deposition by the precursor alone, or a window's upper end, is therefore no sign that it's stable. In the other limit, if its carbon can also become graphite with no barrier, which may be too easy, the precursor alone first goes on depositing at 325 °C in rev-vdW-DF2. Only bare C atoms and chains become graphite, so any other fragments can jam the face, and delay that by over 100 K.", "rev-vdW-DF2": 0.0, "r²SCAN+rVV10": 0.0, "optB88-vdW": 0.0, "RPBE": 0.0}, {"member": "Sc(N(CH3)2)3", "note": "Any metal from the precursor by itself grows at this compound face's rates, though it would soon cover the face, so such growth may be false. The precursor's carbon has no sink in the model's main runs, so any that stays shuts the face, and limits the growth by assumption. A lack of deposition by the precursor alone, or a window's upper end, is therefore no sign that it's stable. In the other limit, if its carbon can also become graphite with no barrier, which may be too easy, the precursor alone first goes on depositing at 425 °C in rev-vdW-DF2. Only bare C atoms and chains become graphite, so any other fragments can jam the face, and delay that by over 100 K.", "rev-vdW-DF2": 0.0, "r²SCAN+rVV10": 0.0, "optB88-vdW": 0.0, "RPBE": 0.0}, {"member": "Sc(acac)3", "note": "As the precursor lands, a ligand already lets go of much of its hold on the metal, so its binding includes that, and its first barriers aren't those of the whole molecule. Whether a search finds such a form is partly chance, and can make similar precursors' binding differ by over 2 eV. The precursor's carbon has no sink in the model's main runs, so any that stays shuts the face, and limits the growth by assumption. A lack of deposition by the precursor alone, or a window's upper end, is therefore no sign that it's stable. In the other limit, if its carbon can also become graphite with no barrier, which may be too easy, the precursor alone still stops up to 650 °C in rev-vdW-DF2. Other residues, or fragments that don't reach bare C, can still shut the face, so that is no sign of stability either.", "rev-vdW-DF2": 0.0, "r²SCAN+rVV10": 0.0, "optB88-vdW": 0.0, "RPBE": 0.0}, {"member": "ScBr3", "note": "In rev-vdW-DF2 ScBr3's dose is over 10,000 times its vapour pressure at 50 to 325 °C, so it would probably just condense there. The model doesn't let it, so any growth there may be false.", "rev-vdW-DF2": 0.0, "r²SCAN+rVV10": 0.0, "optB88-vdW": 0.0, "RPBE": 0.0}, {"member": "ScCl3", "note": "In rev-vdW-DF2 ScCl3's dose is over 10,000 times its vapour pressure at 50 to 350 °C, so it would probably just condense there. The model doesn't let it, so any growth there may be false.", "rev-vdW-DF2": 0.0, "r²SCAN+rVV10": 0.0, "optB88-vdW": 0.0, "RPBE": 0.0}, {"member": "ScCp2Cl", "note": "The precursor's carbon has no sink in the model's main runs, so any that stays shuts the face, and limits the growth by assumption. A lack of deposition by the precursor alone, or a window's upper end, is therefore no sign that it's stable. In the other limit, if its carbon can also become graphite with no barrier, which may be too easy, the precursor alone first goes on depositing at 400 °C in rev-vdW-DF2. Only bare C atoms and chains become graphite, so any other fragments can jam the face, and delay that by over 100 K.", "rev-vdW-DF2": 0.0, "r²SCAN+rVV10": 0.0, "optB88-vdW": 0.0, "RPBE": 0.0}, {"member": "ScCp3", "note": "As the precursor lands, a ligand already lets go of much of its hold on the metal, so its binding includes that, and its first barriers aren't those of the whole molecule. Whether a search finds such a form is partly chance, and can make similar precursors' binding differ by over 2 eV. The precursor's carbon has no sink in the model's main runs, so any that stays shuts the face, and limits the growth by assumption. A lack of deposition by the precursor alone, or a window's upper end, is therefore no sign that it's stable. In the other limit, if its carbon can also become graphite with no barrier, which may be too easy, the precursor alone first goes on depositing at 425 °C in rev-vdW-DF2. Only bare C atoms and chains become graphite, so any other fragments can jam the face, and delay that by over 100 K.", "rev-vdW-DF2": 0.0, "r²SCAN+rVV10": 0.0, "optB88-vdW": 0.0, "RPBE": 0.0}, {"member": "ScI3", "note": "In rev-vdW-DF2 ScI3's dose is over 10,000 times its vapour pressure at 50 to 325 °C, so it would probably just condense there. The model doesn't let it, so any growth there may be false.", "rev-vdW-DF2": 0.0, "r²SCAN+rVV10": 0.0, "optB88-vdW": 0.0, "RPBE": 0.0}], "agreement": {"margin": 25.0, "all methods but RPBE": {"on_each_member's_sign": {"agree": 0, "disagree": 0, "too_close_to_tell": 10}, "on_each_pair's_order": {"agree": 0, "disagree": 0, "too_close_to_tell": 45}}, "all methods": {"on_each_member's_sign": {"agree": 0, "disagree": 0, "too_close_to_tell": 10}, "on_each_pair's_order": {"agree": 0, "disagree": 0, "too_close_to_tell": 45}}, "r²SCAN+rVV10 against rev-vdW-DF2": {"on_each_member's_sign": {"agree": 0, "disagree": 0, "too_close_to_tell": 10}, "on_each_pair's_order": {"agree": 0, "disagree": 0, "too_close_to_tell": 45}, "mean_difference": 0.0, "mean_absolute_difference_as_percent_of_the_mean_size": null, "mean_absolute_difference_in_changes_between_members_as_percent_of_their_mean_size": null}, "optB88-vdW against rev-vdW-DF2": {"on_each_member's_sign": {"agree": 0, "disagree": 0, "too_close_to_tell": 10}, "on_each_pair's_order": {"agree": 0, "disagree": 0, "too_close_to_tell": 45}, "mean_difference": 0.0, "mean_absolute_difference_as_percent_of_the_mean_size": null, "mean_absolute_difference_in_changes_between_members_as_percent_of_their_mean_size": null}, "RPBE against rev-vdW-DF2": {"on_each_member's_sign": {"agree": 0, "disagree": 0, "too_close_to_tell": 10}, "on_each_pair's_order": {"agree": 0, "disagree": 0, "too_close_to_tell": 45}, "mean_difference": 0.0, "mean_absolute_difference_as_percent_of_the_mean_size": null, "mean_absolute_difference_in_changes_between_members_as_percent_of_their_mean_size": null}}}]}